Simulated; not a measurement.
{"formula": "Sc10Sn4N3", "space_group": "I4/mmm", "property": "orbital make-up of the electronic states", "method": {"name": "r²SCAN, with Löwdin's projections of the states", "program": "our DFT code", "known_error": "In our tests on 61 crystals, our DFT code and VASP agreed within 0.05 eV on a centre and 1 point on a share nine times in ten, but another choice of orbitals often changes a share by 10 to 60% of itself, and typically moves a centre by 0.1 eV, or by 0.3 for an early metal's d and 0.7 for a metal's p."}, "notes": ["Our DFT code projects the states on free atoms' orbitals, made orthogonal by Löwdin's method, and our own script averages over energy, so counts and shares are approximate.", "A shell's centre is the mean energy of the middle 80% of its filled states, over all its element's atoms, and its marks are the means around their 10% and 90% points. Its count includes its share of the bonds, so a formally empty shell has one too.", "What a shell has below the lowest energy that is counted, as in the 2s bands of N, O and F, is left out, so its count can be short.", "Energies are from the Fermi level, and states are counted down to −12 eV, or −17 for Sn 5s. A shell may have gaps between its marks, so its centre is a mean and needn't be a level. Weight in a distant band can pull a mark far out, and the centre too.", "Densities of states are of both spins, and are converged to about 5%, except beside narrow peaks and in dips. Those at the Fermi level are averaged over about 0.1 eV, so beside a steep edge they take in its tail.", "The rest of the states lies in shells that aren't named, such as most elements' outer s, or in no orbital, as between the atoms. Most metals' empty p shells aren't projected on, so their neighbours' counts and shares take in part of that weight.", "The d shell of Sc is wide enough to take in part of the neighbours' states, so its weight in the filled states and at the Fermi level can be too high.", "These states are calculated without spin–orbit coupling, which would split Sn 5p."], "values": {"filled_shells": {"Sc 3d": {"electrons_per_atom": 1.8, "centre_eV": -2.54, "lower_mark_eV": -5.9, "upper_mark_eV": -0.2}, "Sn 5s": {"electrons_per_atom": 1.4, "centre_eV": -8.22, "lower_mark_eV": -9.0, "upper_mark_eV": -6.2}, "Sn 5p": {"electrons_per_atom": 3.4, "centre_eV": -2.76, "lower_mark_eV": -4.5, "upper_mark_eV": -1.7}, "N 2p": {"electrons_per_atom": 4.2, "centre_eV": -4.74, "lower_mark_eV": -5.7, "upper_mark_eV": -3.6}}, "states_at_the_fermi_level_per_eV_per_atom": 0.59, "mean_states_per_eV_per_atom_in_ranges_from_the_fermi_level": {"−1.5 to 0 eV": 0.24, "−0.3 to 0 eV": 0.5, "0 to 0.3 eV": 0.67, "0 to 1.5 eV": 1.01}, "shares_at_the_fermi_level_percent": {"Sc 3d": 90, "Sn 5p": 4, "N 2p": 1, "the rest": 5}, "states_at_the_fermi_level_per_eV_per_atom_of_its_element": {"Sc 3d": 0.91, "Sn 5s": 0.005, "Sn 5p": 0.091, "N 2p": 0.038}}, "structure": {"cell": {"a": 4.419, "c": 32.688}, "sites": [["Sc", "4c", 0, 0.5, 0], ["Sc", "4e", 0, 0, 0.068], ["Sc", "4e", 0, 0, 0.2057], ["Sc", "8g", 0, 0.5, 0.1362], ["Sn", "4e", 0, 0, 0.2981], ["Sn", "4e", 0, 0, 0.4319], ["N", "2a", 0, 0, 0], ["N", "4e", 0, 0, 0.1368]], "relaxed_in": "r²SCAN", "starting_structure": "a guess, made by putting other elements into a known structure and scaling its cell"}, "ground_state": {"method": "r²SCAN", "program": "our DFT code", "energy_above_hull_meV_per_atom": 12, "magnetic_order": "none"}, "notes_on_the_results": {"notes": ["Within 1.5 eV of the Fermi level the density of states, per eV and atom and averaged over about 0.1 eV, is highest (1.71) at +0.90 eV. It stays above half of that from +0.38 to +1.33 eV. Within 1.5 eV of the Fermi level it is lowest (0.051) at −0.95 eV."]}, "run_times": {"this_property": ["Our DFT code, r²SCAN single point with density of states (17 atoms, 8×8×8 k-mesh, 15×15×15 k-mesh for the density of states): 2.3 min on 16 vCPUs (Intel Xeon)."]}}